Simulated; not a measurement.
{"property": "nucleation of a metal on a surface: a small cluster, flat against heaped", "metal": "Mn", "atoms": 2, "substrate": "Cu(111)", "series": ["Mn clusters on Cu(111), by the number of atoms", "Clusters of 2 atoms on Cu(111), by the metal", "Clusters of 2 Mn atoms, by the substrate"], "slab": "The slab was cut from the bulk crystal, and its lowest 32 atoms are held. Its cell has 64 atoms.", "method": "Plane-wave PAW DFT, with a dipole correction, a 3×3 k-mesh and 0.15 eV of Gaussian smearing, from which the energies are extrapolated to none. r²SCAN+rVV10 (cutoff 510 eV) chose the structures. RPBE (420 eV) and PBEsol (420 eV) relaxed those again wherever they give a value, with no wider search. Each of these has its own lattice constant. In the DFT code each final energy had a search for lower electronic states with collinear spins, which doesn't try every magnetic order. There is no spin–orbit, zero-point or thermal term, and no vibrations were calculated. The free atom is in each method's lowest state, which needn't be the real atom's.", "search": "The learned potentials PET-MAD-S v1.6.0 and PET-OMat-S v1.0.0 (with D3) relaxed 200 random, grown and altered starts, and any that split or came within 4.3 Å of its periodic image was dropped. r²SCAN+rVV10 at 450 eV on a 2×2 k-mesh shifted off Γ began to relax 9 of their low structures, and went on with 6, of which 2 had the full settings. A potential also chose some of the relaxations' steps, but every structure here ends on DFT's own forces (at most 0.06 eV/Å, or 0.08 in the other relaxed methods).", "definitions": "A cluster is heaped if an atom sits on top of others, or stands over 1.2 Å above one and clearly further from the slab, so an upright one counts. Any other is called flat, and can be tilted, puckered or even three-dimensional. Either may be a saddle. One under which a bond of the slab has parted counts apart, as reacted. Reactions, alloying and defects weren't searched for. But for their difference, the energies are of the lower of flat and heaped, and a positive binding is a gain.", "known_errors": "This method missed our own marks against measurements. In r²SCAN+rVV10, dimers' binding on metals had a median error of 47% (0.09 eV; always guessing the measured median gives 34%), too strong in 6 of 14, with the right sign in 10 of 11 changes over 0.1 eV. Lone atoms' binding, nearly all on metals, had a median error of 26% (0.53 eV; always guessing the measured median gives 15%), too strong in 21 of 26, with the right sign in 48 of 62 changes over 0.1 eV. Whether the flat cluster of six is the lower gave the observed wetting in 50 of 59 pairs, and wrongly said 'wets' in 9 and 'does not wet' in 0, while guessing that metals alone are wetted gets 50. No nitride, silica or passivated face was among these. A search of twice the effort from another seed, on 25 random pairs of this sort, ended over 0.1 eV lower for 8 of 129 structures and as much higher for 1 (by at most 1.2 eV, or 11% of that one's binding against free atoms). It found 6 forms that the first hadn't, and missed 3. With a denser mesh (and a metal one layer thicker) or a wider sheet, the binding per atom of 12 clusters of four against free atoms moved by at most 0.09 eV (2%). Heaped less flat moved by at most 0.11 eV (10% of its mean size), but for one case whose new search missed the lowest heap, by 2.0 eV.", "energies_eV": {"binding per atom, against lone adatoms": {"r²SCAN+rVV10": 0.01, "RPBE": 0.02, "PBEsol": 0.06}, "binding of the last atom, against a lone adatom": {"r²SCAN+rVV10": 0.01, "RPBE": 0.05, "PBEsol": 0.11}, "binding per atom, against free atoms": {"r²SCAN+rVV10": 2.71, "RPBE": 2.07, "PBEsol": 2.91}}, "agreement_on_the_sign": {"binding per atom, against lone adatoms": "too close to tell, as a value is within 0.04 eV of zero"}, "forms_not_found": {"heaped": "Of the heaped structures that r²SCAN+rVV10 followed, 2 became flat."}, "structures_in_r²SCAN+rVV10": {"surface_cell_ang": [[10.07, 0.0], [5.04, 8.72]], "flat": {"shape": "a line", "raised_atoms": 0, "distances_between_neighbours_ang": [2.84], "each_atom's_nearest_in_the_slab_ang": ["Cu 2.50, Cu 2.51, Cu 2.53", "Cu 2.51, Cu 2.51, Cu 2.52"], "heights_over_the_clean_slab's_highest_atom_but_H_ang": [2.01, 2.01], "largest_move_of_a_slab_atom_but_H_ang": 0.06, "bader_charge_e": 0.96, "atoms'_Hirshfeld_moments_muB": [4.8, -4.8], "moment_of_the_cell_muB": 0.0, "work_function_eV": 3.96, "binding_within_the_cluster_lifted_off_and_frozen_eV": 0.49, "binding_of_that_frozen_cluster_to_the_slab_eV": 4.93, "distance_to_its_periodic_image_ang": 7.7, "atoms_from_its_middle_ang": ["Mn -0.01 -1.42 0.00", "Mn 0.01 1.42 0.00"], "nearest_slab_atoms_ang": ["Cu 0.03 0.00 -2.07", "Cu -1.25 -2.21 -2.03", "Cu -1.25 2.20 -2.02", "Cu 1.30 2.20 -2.02", "Cu 1.30 -2.21 -2.02"]}}, "lone_adatom": {"binding_against_the_free_atom_eV": {"r²SCAN+rVV10": 2.71, "RPBE": 2.04, "PBEsol": 2.85}, "in_r²SCAN+rVV10": {"each_atom's_nearest_in_the_slab_ang": ["Cu 2.47, Cu 2.47, Cu 2.48"], "heights_over_the_clean_slab's_highest_atom_but_H_ang": [1.95], "largest_move_of_a_slab_atom_but_H_ang": 0.04, "bader_charge_e": 0.59, "atoms'_Hirshfeld_moments_muB": [4.9], "moment_of_the_cell_muB": 5.2, "work_function_eV": 4.1}}, "free_atom's_unpaired_electrons": {"r²SCAN+rVV10": 5.0, "RPBE": 5.0, "PBEsol": 5.0}, "clean_slab_in_r²SCAN+rVV10": {"work_function_eV": 4.93}, "run_times": ["search for a cluster's structures on the learned potential PET-MAD-S v1.6.0, 2 runs (65 to 66 atoms): 83 to 279 s each on 8 vCPUs (Intel Xeon).", "search for a cluster's structures on the learned potential PET-OMat-S v1.0.0, 2 runs (65 to 66 atoms): 67 to 218 s each on 8 vCPUs (AMD EPYC, Intel Xeon).", "r²SCAN+rVV10 points of a first look at a cluster (first steps chosen on PET-MAD-S v1.6.0, corrected to them), in the DFT code, 6 runs (65 to 66 atoms): 146 to 675 s each on 8 vCPUs (AMD EPYC, AMD EPYC 9755, Intel Xeon).", "r²SCAN+rVV10 points of a first look at a cluster (first steps chosen on PET-OMat-S v1.0.0, corrected to them), in the DFT code, 9 runs (65 to 66 atoms): 122 to 409 s each on 8 vCPUs (AMD EPYC, AMD EPYC 9755, Intel Xeon).", "r²SCAN+rVV10 points that relax a cluster (first steps chosen on PET-OMat-S v1.0.0, corrected to them), in the DFT code, 2 runs (66 atoms): 646 to 982 s each on 8 vCPUs (AMD EPYC, Intel Xeon).", "r²SCAN+rVV10 points that relax a cluster, with the search for lower states (first steps chosen on PET-OMat-S v1.0.0, corrected to them), in the DFT code, 4 runs (65 to 66 atoms): 543 to 977 s each on 16 vCPUs (AMD EPYC, Intel Xeon, Intel Xeon 6975P-C).", "RPBE points that relax a cluster, with the search for lower states (first steps chosen on PET-OMat-S v1.0.0, corrected to them), in the DFT code, 2 runs (65 to 66 atoms): 182 to 502 s each on 16 vCPUs (AMD EPYC, Intel Xeon).", "PBEsol points that relax a cluster, with the search for lower states (first steps chosen on PET-OMat-S v1.0.0, corrected to them), in the DFT code, 2 runs (65 to 66 atoms): 263 to 314 s each on 16 vCPUs (Intel Xeon).", "r²SCAN+rVV10 single points of a cluster lifted off its slab, with the search for lower states, in the DFT code (2 atoms): 274 s on 8 vCPUs (AMD EPYC 9755).", "r²SCAN+rVV10 relaxation of a bulk metal in the DFT code (1 atoms): 8 s on 8 vCPUs (AMD EPYC).", "r²SCAN+rVV10 relaxation of a clean slab (64 atoms): 299 s on 16 vCPUs (AMD EPYC).", "test of whether clusters break a slab's bonds, on the learned potential PET-MAD-S v1.6.0 (68 atoms): 152 s on 4 vCPUs (Intel Xeon).", "test of whether clusters break a slab's bonds, on the learned potential PET-OMat-S v1.0.0 (68 atoms): 46 s on 4 vCPUs (Intel Xeon).", "RPBE relaxation of a bulk metal in the DFT code (1 atoms): 6 s on 8 vCPUs (AMD EPYC).", "RPBE relaxation of a clean slab, 2 runs (64 atoms): 15 to 170 s each on 16 vCPUs (AMD EPYC).", "PBEsol relaxation of a bulk metal in the DFT code (1 atoms): 7 s on 8 vCPUs (AMD EPYC).", "PBEsol relaxation of a clean slab, 2 runs (64 atoms): 14 to 159 s each on 16 vCPUs (AMD EPYC).", "r²SCAN+rVV10 single point of a clean slab, with the search for lower states, in the DFT code (64 atoms): 347 s on 16 vCPUs (AMD EPYC).", "r²SCAN+rVV10 states of a free atom in the DFT code (1 atoms): 39 s on 8 vCPUs (AMD EPYC).", "RPBE single point of a clean slab, with the search for lower states, in the DFT code (64 atoms): 152 s on 16 vCPUs (AMD EPYC).", "RPBE states of a free atom in the DFT code (1 atoms): 13 s on 8 vCPUs (AMD EPYC).", "PBEsol single point of a clean slab, with the search for lower states, in the DFT code (64 atoms): 147 s on 16 vCPUs (AMD EPYC).", "PBEsol states of a free atom in the DFT code (1 atoms): 10 s on 8 vCPUs (AMD EPYC)."]}